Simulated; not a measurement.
{"series": "The Σ75 (7-51)[11-2] symmetric tilt boundary in fluorite crystals", "what_changes": "the crystal", "about": "These values are gathered from the members' own records, and the series may have further members that aren't given here. A pair of members is compared in the methods that have both. The methods disagree on it if two put it in opposite orders, each by more than any stated margin, and it's otherwise too close to tell if one is within that margin. Signs are counted likewise. A percentage is null where the mean size is within the margin. Agreement between methods doesn't show that they're right.", "quantities": [{"quantity": "the boundary's energy, in J/m²", "methods_and_checks": ["DFT at 0 K in the DFT code, on the lowest form that a search with potentials found, but for any that was set aside. r²SCAN relaxed it, and PBEsol and RPBE are single points, scaled to their own bulk volumes. The boundary has the crystal's own composition. The parted faces keep the boundary's repeat, with no larger reconstruction, and may keep part of the boundary. A larger repeat or a further search may find a weaker cut. Our energies of conducting compounds' boundaries have no lab check, as we found no usable measurement."], "members": [{"member": "CoSi2", "note": "So one of another composition may be lower. Few or none of the search's random starts led straight to this form, so a lower one may well exist. The grains are distorted even in their middles (an atom's neighbours lie up to 0.13 Å from their places), so the two boundaries interact. ", "r²SCAN": 1.218, "PBEsol": 1.128, "RPBE": 1.003}, {"member": "NiSi2", "note": "Few or none of the search's random starts led straight to this form, so a lower one may well exist. The grains are distorted even in their middles (an atom's neighbours lie up to 0.28 Å from their places), so the two boundaries interact. ", "r²SCAN": 0.94, "PBEsol": 0.937, "RPBE": 0.798}], "agreement": {"margin": 0.02, "all methods": {"on_each_member's_sign": {"agree": 2, "disagree": 0}, "on_each_pair's_order": {"agree": 1, "disagree": 0}}, "PBEsol against r²SCAN": {"on_each_member's_sign": {"agree": 2, "disagree": 0}, "on_each_pair's_order": {"agree": 1, "disagree": 0}, "mean_difference": -0.0465, "mean_absolute_difference_as_percent_of_the_mean_size": 4.3, "mean_absolute_difference_in_changes_between_members_as_percent_of_their_mean_size": 31.3}, "RPBE against r²SCAN": {"on_each_member's_sign": {"agree": 2, "disagree": 0}, "on_each_pair's_order": {"agree": 1, "disagree": 0}, "mean_difference": -0.178, "mean_absolute_difference_as_percent_of_the_mean_size": 16.5, "mean_absolute_difference_in_changes_between_members_as_percent_of_their_mean_size": 26.3}}}, {"quantity": "the work of separation, in J/m²", "methods_and_checks": ["DFT at 0 K in the DFT code, on the lowest form that a search with potentials found, but for any that was set aside. r²SCAN relaxed it, and PBEsol and RPBE are single points, scaled to their own bulk volumes. The boundary has the crystal's own composition. The parted faces keep the boundary's repeat, with no larger reconstruction, and may keep part of the boundary. A larger repeat or a further search may find a weaker cut. Our energies of conducting compounds' boundaries have no lab check, as we found no usable measurement."], "members": [{"member": "CoSi2", "note": "So one of another composition may be lower. Few or none of the search's random starts led straight to this form, so a lower one may well exist. The grains are distorted even in their middles (an atom's neighbours lie up to 0.13 Å from their places), so the two boundaries interact. ", "r²SCAN": 2.85, "PBEsol": 3.05, "RPBE": 2.23}, {"member": "NiSi2", "note": "Few or none of the search's random starts led straight to this form, so a lower one may well exist. The grains are distorted even in their middles (an atom's neighbours lie up to 0.28 Å from their places), so the two boundaries interact. ", "r²SCAN": 1.79, "PBEsol": 2.02, "RPBE": 1.34}], "agreement": {"margin": 0.04, "all methods": {"on_each_member's_sign": {"agree": 2, "disagree": 0}, "on_each_pair's_order": {"agree": 1, "disagree": 0}}, "PBEsol against r²SCAN": {"on_each_member's_sign": {"agree": 2, "disagree": 0}, "on_each_pair's_order": {"agree": 1, "disagree": 0}, "mean_difference": 0.215, "mean_absolute_difference_as_percent_of_the_mean_size": 9.3, "mean_absolute_difference_in_changes_between_members_as_percent_of_their_mean_size": 2.8}, "RPBE against r²SCAN": {"on_each_member's_sign": {"agree": 2, "disagree": 0}, "on_each_pair's_order": {"agree": 1, "disagree": 0}, "mean_difference": -0.535, "mean_absolute_difference_as_percent_of_the_mean_size": 23.1, "mean_absolute_difference_in_changes_between_members_as_percent_of_their_mean_size": 16.0}}}, {"quantity": "the excess volume, in Å³/Å²", "methods_and_checks": ["DFT at 0 K in the DFT code, on the lowest form that a search with potentials found, but for any that was set aside. r²SCAN relaxed it, and PBEsol and RPBE are single points, scaled to their own bulk volumes. The boundary has the crystal's own composition. The parted faces keep the boundary's repeat, with no larger reconstruction, and may keep part of the boundary. A larger repeat or a further search may find a weaker cut. Our energies of conducting compounds' boundaries have no lab check, as we found no usable measurement."], "members": [{"member": "CoSi2", "note": "So one of another composition may be lower. Few or none of the search's random starts led straight to this form, so a lower one may well exist. The grains are distorted even in their middles (an atom's neighbours lie up to 0.13 Å from their places), so the two boundaries interact. ", "r²SCAN": 0.13}, {"member": "NiSi2", "note": "Few or none of the search's random starts led straight to this form, so a lower one may well exist. The grains are distorted even in their middles (an atom's neighbours lie up to 0.28 Å from their places), so the two boundaries interact. ", "r²SCAN": 0.3}]}]}